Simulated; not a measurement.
{"property": "nucleation of a metal on a surface: a small cluster, flat against heaped", "metal": "Bi", "atoms": 6, "substrate": "Si(111), with one H on each top Si atom", "series": ["Bi clusters on Si(111), with one H on each top Si atom, by the number of atoms", "Clusters of 6 atoms on Si(111), with one H on each top Si atom, by the metal", "Clusters of 6 Bi atoms, by the substrate"], "slab": "The slab was cut from the bulk crystal, with 3 bilayers and an H-capped back. The lowest bilayer and its H are held. Its cell has 72 atoms.", "method": "Plane-wave PAW DFT, with a dipole correction, a 2×2 k-mesh and 0.03 eV of Gaussian smearing, from which the energies are extrapolated to none. r²SCAN+rVV10 (cutoff 510 eV) chose the structures. PBEsol (510 eV) and rev-vdW-DF2 (510 eV) relaxed those again wherever they give a value, with no wider search. All are on r²SCAN+rVV10's lattice. HSE06+D3(BJ) (510 eV) gives single points on r²SCAN+rVV10's structures. In the DFT code each final energy had a search for lower electronic states with collinear spins, which doesn't try every magnetic order. There is no spin–orbit, zero-point or thermal term, and no vibrations were calculated. The free atom is in each method's lowest state, which needn't be the real atom's.", "search": "The learned potentials PET-MAD-S v1.6.0 and PET-OMat-S v1.0.0 (with D3) and a third one relaxed 526 random, grown and altered starts, and any that split or came within 4.3 Å of its periodic image was dropped. r²SCAN+rVV10 at 450 eV on a 1×1 k-mesh shifted off Γ began to relax 18 of their low structures, and went on with 5, of which 3 had the full settings. A potential also chose some of the relaxations' steps, but every structure here ends on DFT's own forces (at most 0.06 eV/Å, or 0.08 in the other relaxed methods).", "definitions": "A cluster is heaped if an atom sits on top of others, or stands over 1.2 Å above one and clearly further from the slab, so an upright one counts. Any other is called flat, and can be tilted, puckered or even three-dimensional. Either may be a saddle. One under which a bond of the slab has parted counts apart, as reacted. Reactions, alloying and defects weren't searched for. But for their difference, the energies are of the lower of flat and heaped, and a positive binding is a gain.", "known_errors": "This method missed our own marks against measurements. In r²SCAN+rVV10, dimers' binding on metals had a median error of 47% (0.09 eV; always guessing the measured median gives 34%), too strong in 6 of 14, with the right sign in 10 of 11 changes over 0.1 eV. Lone atoms' binding, nearly all on metals, had a median error of 26% (0.53 eV; always guessing the measured median gives 15%), too strong in 21 of 26, with the right sign in 48 of 62 changes over 0.1 eV. Whether the flat cluster of six is the lower gave the observed wetting in 50 of 59 pairs, and wrongly said 'wets' in 9 and 'does not wet' in 0, while guessing that metals alone are wetted gets 50. No nitride, silica or passivated face was among these. A search of twice the effort from another seed, on 25 random pairs of this sort, ended over 0.1 eV lower for 8 of 129 structures and as much higher for 1 (by at most 1.2 eV, or 11% of that one's binding against free atoms). It found 6 forms that the first hadn't, and missed 3. With a denser mesh (and a metal one layer thicker) or a wider sheet, the binding per atom of 12 clusters of four against free atoms moved by at most 0.09 eV (2%). Heaped less flat moved by at most 0.11 eV (10% of its mean size), but for one case whose new search missed the lowest heap, by 2.0 eV.", "doubts": ["Some of these results are doubtful; see the notes after them."], "energies_eV": {"binding per atom, against lone adatoms": {"r²SCAN+rVV10": 1.86, "PBEsol": 2.29, "rev-vdW-DF2": 2.11, "HSE06+D3(BJ)": 1.92}, "binding of the last atom, against a lone adatom": {"r²SCAN+rVV10": 2.31, "PBEsol": 2.94, "rev-vdW-DF2": 2.6}, "binding per atom, against free atoms": {"r²SCAN+rVV10": 2.04, "PBEsol": 2.44, "rev-vdW-DF2": 2.32, "HSE06+D3(BJ)": 2.24}, "binding against two clusters, of 4 and 2 atoms": {"r²SCAN+rVV10": 1.5, "PBEsol": 1.66, "rev-vdW-DF2": 1.31, "HSE06+D3(BJ)": 1.63}, "binding against two clusters, of 3 and 3 atoms": {"r²SCAN+rVV10": 2.62, "PBEsol": 3.04, "rev-vdW-DF2": 2.62}}, "agreement_on_the_sign": {"binding per atom, against lone adatoms": "all 4 methods agree"}, "forms_not_found": {"flat": "Of the flat structures that r²SCAN+rVV10 followed, 3 became heaped."}, "reacted_over_the_lowest_intact_in_r²SCAN+rVV10_eV": -0.03, "structures_in_r²SCAN+rVV10": {"surface_cell_ang": [[11.53, 0.0], [-5.77, 9.99]], "heaped": {"shape": "three-dimensional", "raised_atoms": 3, "distances_between_neighbours_ang": [3.0, 3.0, 3.0, 3.01, 3.01, 3.01, 3.07, 3.07, 3.07], "each_atom's_nearest_in_the_slab_ang": ["H 2.79", "H 5.53", "H 5.53", "H 2.80", "H 5.53", "H 2.80"], "heights_over_the_clean_slab's_highest_atom_but_H_ang": [3.65, 6.73, 6.72, 3.66, 6.74, 3.67], "largest_move_of_a_slab_atom_but_H_ang": 0.03, "bader_charge_e": 0.11, "atoms'_Hirshfeld_moments_muB": [0.0, 0.0, 0.0, 0.0, 0.0, 0.0], "moment_of_the_cell_muB": 0.0, "highest_filled_and_lowest_empty_level_on_the_mesh_from_the_vacuum_eV": [-4.95, -3.66], "binding_within_the_cluster_lifted_off_and_frozen_eV": 11.56, "binding_of_that_frozen_cluster_to_the_slab_eV": 0.69, "distance_to_its_periodic_image_ang": 8.5, "atoms_from_its_middle_ang": ["Bi -1.49 -0.87 -1.55", "Bi -0.02 1.73 1.54", "Bi -1.50 -0.87 1.52", "Bi 0.00 1.74 -1.53", "Bi 1.49 -0.86 1.54", "Bi 1.52 -0.86 -1.53"], "nearest_slab_atoms_ang": ["H 0.02 0.01 -3.72", "H -1.90 -3.36 -3.70", "H -3.86 0.02 -3.70", "H -1.94 3.35 -3.70", "H 3.89 0.02 -3.70", "H 1.94 -3.36 -3.70", "H 1.97 3.35 -3.70"]}, "reacted": {"shape": "three-dimensional", "distances_between_neighbours_ang": [2.97, 3.01, 3.01, 3.01, 3.02, 3.02, 3.03, 3.05, 3.89], "each_atom's_nearest_in_the_slab_ang": ["H 3.89", "H 2.82, H 3.18", "H 5.47", "H 4.87", "H 2.95", "H 1.81, Si 2.70"], "heights_over_the_clean_slab's_highest_atom_but_H_ang": [5.38, 3.57, 6.56, 6.48, 3.81, 2.71], "slab_bonds_parted": {"H–Si": 1}, "largest_move_of_a_slab_atom_but_H_ang": 0.05, "bader_charge_e": 0.44, "atoms'_Hirshfeld_moments_muB": [0.0, 0.0, 0.0, 0.0, 0.0, 0.0], "moment_of_the_cell_muB": 0.0, "highest_filled_and_lowest_empty_level_on_the_mesh_from_the_vacuum_eV": [-4.63, -3.34], "distance_to_its_periodic_image_ang": 7.7, "atoms_from_its_middle_ang": ["Bi -1.63 -1.39 0.63", "Bi -1.33 1.01 -1.18", "Bi -1.63 1.34 1.81", "Bi 0.93 -0.24 1.73", "Bi 1.68 1.03 -0.94", "Bi 1.98 -1.75 -2.04"], "nearest_slab_atoms_ang": ["H 3.78 -1.66 -1.96", "Si 2.11 -1.32 -4.70", "H 0.22 2.07 -3.29", "H -1.74 -1.36 -3.26", "H -3.68 2.03 -3.27"]}}, "states_in_HSE06+D3(BJ)": {"heaped": {"moment_of_the_cell_muB": 0.0, "highest_filled_and_lowest_empty_level_on_the_mesh_from_the_vacuum_eV": [-5.16, -3.5]}, "clean slab": {"band_edges_from_the_vacuum_on_a_3x3_mesh_through_Gamma_eV": [-5.15, -3.44]}}, "lone_adatom": {"binding_against_the_free_atom_eV": {"r²SCAN+rVV10": 0.18, "PBEsol": 0.15, "rev-vdW-DF2": 0.21, "HSE06+D3(BJ)": 0.32}, "in_r²SCAN+rVV10": {"each_atom's_nearest_in_the_slab_ang": ["H 3.18, H 3.18, H 3.18"], "heights_over_the_clean_slab's_highest_atom_but_H_ang": [3.74], "largest_move_of_a_slab_atom_but_H_ang": 0.01, "bader_charge_e": 0.05, "atoms'_Hirshfeld_moments_muB": [2.7], "moment_of_the_cell_muB": 3.0, "highest_filled_and_lowest_empty_level_on_the_mesh_from_the_vacuum_eV": [-4.94, -3.65]}}, "free_atom's_unpaired_electrons": {"r²SCAN+rVV10": 3.0, "PBEsol": 3.0, "rev-vdW-DF2": 3.0, "HSE06+D3(BJ)": 3.0}, "clean_slab_in_r²SCAN+rVV10": {"band_edges_from_the_vacuum_on_a_3x3_mesh_through_Gamma_eV": [-4.92, -3.63]}, "other_runs": "Those of the lone adatom, the clean slab and the other references are in this pair's record of two atoms, and each smaller cluster's in its own.", "notes_on_the_results": {"doubts": ["With 1 Bi a reacted structure lies lower in r²SCAN+rVV10, so the intact ones that the energies use are only metastable.", "The program questioned the state or energy of the flat cluster of 5 in r²SCAN+rVV10 (unconfirmed_state)."]}, "run_times": ["relaxations with a learned potential, and not DFT, 4 runs (78 atoms): 1 to 18 s each on one shared H100.", "search for a cluster's structures on the learned potential PET-MAD-S v1.6.0 (78 atoms): 429 s on 8 vCPUs (Intel Xeon).", "search for a cluster's structures on the learned potential PET-OMat-S v1.0.0 (78 atoms): 410 s on 8 vCPUs (AMD EPYC).", "r²SCAN+rVV10 points of a first look at a cluster (first steps chosen on PET-MAD-S v1.6.0, corrected to them), in the DFT code, 8 runs (78 atoms): 89 to 237 s each on 8 vCPUs (AMD EPYC, AMD EPYC 9755, Intel Xeon).", "r²SCAN+rVV10 points of a first look at a cluster (first steps chosen on PET-OMat-S v1.0.0, corrected to them), in the DFT code, 5 runs (78 atoms): 61 to 136 s each on 8 vCPUs (AMD EPYC, AMD EPYC 9755, Intel Xeon).", "r²SCAN+rVV10 points of a first look at a cluster, in the DFT code, 5 runs (78 atoms): 77 to 249 s each on 8 vCPUs (AMD EPYC, Intel Xeon).", "r²SCAN+rVV10 points that relax a cluster, in the DFT code, 2 runs (78 atoms): 16 to 23 s each on 8 vCPUs (AMD EPYC, Intel Xeon).", "r²SCAN+rVV10 points that relax a cluster, with the search for lower states, in the DFT code (78 atoms): 198 s on 16 vCPUs (Intel Xeon 6975P-C).", "r²SCAN+rVV10 points that relax a cluster, with the search for lower states (first steps chosen on PET-OMat-S v1.0.0, corrected to them), in the DFT code (78 atoms): 290 s on 16 vCPUs (Intel Xeon).", "r²SCAN+rVV10 points that relax a cluster, with the search for lower states (first steps chosen on PET-MAD-S v1.6.0, corrected to them), in the DFT code (78 atoms): 308 s on 16 vCPUs (Intel Xeon).", "PBEsol points that relax a cluster, with the search for lower states, in the DFT code (78 atoms): 57 s on 16 vCPUs (AMD EPYC).", "rev-vdW-DF2 points that relax a cluster, with the search for lower states, in the DFT code (78 atoms): 207 s on 16 vCPUs (Intel Xeon).", "HSE06+D3(BJ) single point of a cluster on its slab, with the search for lower states, in the DFT code (78 atoms): 895 s on 32 vCPUs (AMD EPYC 9755).", "r²SCAN+rVV10 single points of a cluster lifted off its slab, with the search for lower states, in the DFT code (6 atoms): 193 s on 8 vCPUs (Intel Xeon)."]}